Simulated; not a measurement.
{"formula": "Ti5Sb3S", "space_group": "P6_3/mcm", "property": "Bader charges", "method": {"name": "r²SCAN, with Bader's analysis of the density", "program": "our DFT code", "known_error": "In our tests on over 100 crystals, our DFT code's and VASP's mean charges of an element differed by 0.01 e in the median, and by about 0.3 e at most, in perchlorates, where our DFT code's match a calculation with all the electrons."}, "notes": ["Sites are numbered by element in the order of the structure's list, and are given only where an element's atoms differ by 0.05 e or more.", "A Bader charge is not an oxidation state: in a salt it's usually smaller, and in an alloy it also counts how the atoms share the space.", "Our own script averages the atoms' charges, and gives any maximum of the density on a bond between two like atoms of a non-metal or metalloid to those atoms.", "Electrons between the atoms, as in an electride, count as an atom's unless the density has a maximum there.", "The values leave out spin–orbit coupling."], "values": {"mean_charges_e": {"Ti": 1.19, "Sb": -1.49, "S": -1.46}, "charges_of_unlike_sites_e": {"Ti1": 1.05, "Ti2": 1.28}, "mean_basin_volumes_Å3": {"Ti": 11.6, "Sb": 28.1, "S": 18.3}}, "structure": {"cell": {"a": 7.985, "c": 5.814}, "sites": [["Ti", "4d", "1/3", "2/3", 0], ["Ti", "6g", 0.2454, 0, 0.25], ["Sb", "6g", 0.5988, 0, 0.25], ["S", "2b", 0, 0, 0]], "relaxed_in": "r²SCAN", "starting_structure": "a guess, made by putting other elements into another crystal's structure, and relaxing or resizing it with learned potentials"}, "ground_state": {"method": "r²SCAN", "program": "our DFT code", "energy_above_hull_meV_per_atom": 49, "magnetic_order": "none"}, "run_times": {"this_property": ["Our DFT code, r²SCAN single point with Bader charges (18 atoms, 441 k-points): 24 s on 16 vCPUs (Intel Xeon)."]}}